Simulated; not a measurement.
{"step": "cyclo[C(O)CCCHCHCH]* → CCCHCHCHCO*", "face": "Ir(100)", "method": "r²SCAN+rVV10 single points in two plane-wave PAW programs, our DFT code and VASP 6.6.1 (at 600 eV, mostly on its GW or hard potentials, with real-space projectors and from a rough start in RPBE), on a saddle and the minima on its two sides, as rev-vdW-DF2 made them from a learned potential's path. They share the slab of 80 atoms, the k-mesh and the smearing. Both values are without spin, so that they can be compared. rev-vdW-DF2 found no moment at the saddle, though r²SCAN may have a lower, magnetic state. The minima needn't be the lowest states of the reactants and products, and a star marks what is adsorbed. This tests the programs, and says nothing of the functional's own error.", "bonded": {"before": "O to 1 Ir; C to 1 Ir (×2); C to 2 Ir (×2)", "top": "O to 1 Ir; C to 1 Ir (×2); C to 2 Ir (×2)", "after": "O to 1 Ir; C to 1 Ir (×2); C to 3 Ir; C to 2 Ir"}, "top_above_the_minimum_before_it_eV": {"our DFT code": 0.777, "VASP": 0.78, "difference": "0.003 eV, 0.4% of their mean size"}, "top_above_the_minimum_after_it_eV": {"our DFT code": 0.375, "VASP": 0.374, "difference": "0.001 eV, 0.3% of their mean size"}, "run_times": ["r²SCAN+rVV10 single point on a slab in our DFT code, with a search for lower electronic states, 3 runs (90 atoms): 295 to 515 s each on 16 vCPUs (AMD EPYC, Intel Xeon)."]}